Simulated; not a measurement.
{"subject": "Diffusion of Cu along the coincidence interface of Ru(0001) with TiN(001)", "series": ["Solutes and the host's own atoms diffusing along the coincidence interface of Ru(0001) with TiN(001), in which the moving element changes", "Diffusion of Cu along interfaces of Ru (hcp), in which the liner or cap changes"], "method": "Plane-wave PAW r²SCAN, at a cutoff of 510 eV, with no spin–orbit coupling, zero-point energy, tunnelling or entropy. The periodic cell has 184 sites and one defect, 9.8 Å from its images. Its size is fixed, as are the atoms at its second interface, 12.9 Å away through the Ru and 8.6 Å on the other side. The perfect crystal's cell has 96 sites, and meshes that are about as dense. A learned potential proposed the defect's forms and the hops between them, some of several atoms at once, from 4.5 Å into the Ru, where heights are negative, to 1.0 Å beyond the interface. The guest wasn't tried on the sites of the TiN or inside that, where it may lie lower. An optimiser of ours then relaxed on r²SCAN's forces the forms that might be lowest, and the forms and saddles of the lowest routes, aiming at 0.03 eV/Å, on 4 k-points and with a Gaussian smearing of 0.25 eV. Those runs had no spin. It passed by those of the host's hops that the potential, corrected by the case's DFT results, put about 0.3 eV or more under their route's top. Hops in which atoms pass from site to site in a ring round the cell were left out. Each relaxed hop was traced from end to end, in steps that move no atom by more than about 1 Å, so a short one may have no points but its ends and its top. No frequencies were calculated. Each energy is a single point on 26 k-points, with a search for lower electronic states, extrapolated from a smearing of 0.15 eV. There the program solves a few k-points and interpolates to the rest, and the search's trials take a coarser mesh. The other methods are such single points on r²SCAN's deciding structures, on 26 k-points, scaled to their own volume of Ru: PBEsol (480 eV, lengths × 0.9954) and RPBE (480 eV, lengths × 1.0116). Lengths, charges and moments are r²SCAN's. A route is a chain of hops that carries Cu on without end, at least partly along the named direction, and its migration barrier is its highest point over that defect's lowest form. A guest and its vacancy or extra atom travel together, within about half the cell's width, so routes on which they part are left out. Each activation energy counts from the lowest state in its own cell, so where the interface binds the mover it can have a higher one than the crystal and still carry more. An activation energy adds the cost of forming that defect from the lowest state of Cu in the same cell, with the host's atoms taken from or given to the perfect crystal.", "known_errors": "In random cases without a gap, a second search, twice as hard and on another potential, changed the easiest direction's value by 0.03 eV on average (2% of the mean value), and by over 0.1 eV in 4 of 32, and the other direction's by 0.02 eV on average (1% of the mean value), and by over 0.1 eV in 3 of 32. In tests, mostly of metals' grain boundaries, a new search in a cell of about twice the area changed the easiest direction's value by 0.15 eV on average (8% of the mean value), and by over 0.1 eV in 7 of 12, and the other direction's by 0.13 eV on average (6% of the mean value), and by over 0.1 eV in 3 of 11. One ordered boundary or interface at 0 K isn't a real one, which is more disordered and has many routes.", "lab_check": "This sort missed its lab check, of activation energies along wires' interfaces. Differences between liners or caps were off by 0.39 eV, or 128% of their measured size. Real liners and caps are often amorphous, and ours are crystals.", "clean_interface": {"method": "r²SCAN", "surface_cells_of_wire_and_partner": [16, 11], "angle_between_their_shortest_lattice_vectors_deg": 4.3, "wire_strain_percent": 0, "partner_principal_strains_percent": [3.1, -0.2], "wire_thickness_A": 12.9, "partner_thickness_A": 8.6, "wire_atoms_in_a_full_layer": 16, "wire_atoms_added_at_the_interface": 0, "wires_outer_layers": [{"atoms": 16, "spacing_from_the_partners_first_layer_A": 2.24}], "pairs_across_the_interface": {"Ru-N": {"shortest_A": 2.16, "within_2.6_A": {"pairs_per_nm2": 9.9, "mean_A": 2.26}}, "Ru-Ti": {"shortest_A": 2.44, "within_3.67_A": {"pairs_per_nm2": 48.4, "mean_A": 3.01}}}, "work_of_separation_J_m2": 2.11, "work_of_parting_one_layer_within_the_wire_J_m2": 4.99, "found_by": "learned potentials' searches over translations and the number of the wire's atoms, with the lowest forms relaxed in r²SCAN. The orientation and termination were chosen, and the interface was kept sharp."}, "in_the_perfect_crystal": [{"defect": "Cu on a site", "searched": {"PET-MAD": {"starts": 5, "forms": 1}, "r²SCAN": {"forms": 1}}, "forms": [{"form": "A", "Cu": {"neighbours_A": {"Ru": [2.65, 2.65, 2.65, 2.65, 2.65, 2.65, 2.71, 2.71, 2.71, 2.71, 2.71, 2.71]}, "next_atom_beyond_those_A": 3.78, "Voronoi_volume_A3": 13.6, "from_the_nearest_Ru_site_A": 0.0, "Bader_charge_e": 0.07}, "over_the_lowest_form_eV": {"r²SCAN": 0.0}}], "lowest_form_over_the_lowest_state_of_Cu_here_eV": {"r²SCAN": 0.0, "PBEsol": 0.0, "RPBE": 0.0}}, {"defect": "Cu in place of Ru, with one Ru vacancy", "searched": {"PET-MAD": {"starts": 40, "forms": 9, "paths": 29}, "r²SCAN": {"forms": 6, "paths": 2, "further_tops_looked_at": 2}}, "forms": [{"form": "A", "Cu": {"neighbours_A": {"Ru": [2.62, 2.62, 2.65, 2.67, 2.67, 2.67, 2.67, 2.7, 2.7, 2.72, 2.72]}, "next_atom_beyond_those_A": 3.76, "Voronoi_volume_A3": 14.6, "from_the_nearest_Ru_site_A": 0.03, "Bader_charge_e": 0.06}, "emptiest_Ru_site_before_it_was_emptied": {"neighbours_A": {"Ru": [2.64, 2.64, 2.64, 2.64, 2.64, 2.64, 2.7, 2.7, 2.7, 2.7, 2.7, 2.7]}, "next_atom_beyond_those_A": 3.78, "Voronoi_volume_A3": 13.5}, "nearest_atom_to_that_site_now_A": 2.61, "Cu_to_that_A": 2.62, "over_the_lowest_form_eV": {"r²SCAN": 0.0}}, {"form": "B", "Cu": {"neighbours_A": {"Ru": [2.64, 2.64, 2.64, 2.64, 2.65, 2.65, 2.69, 2.7, 2.71, 2.72, 2.76]}, "next_atom_beyond_those_A": 3.75, "Voronoi_volume_A3": 14.6, "from_the_nearest_Ru_site_A": 0.02, "Bader_charge_e": 0.05}, "emptiest_Ru_site_before_it_was_emptied": {"neighbours_A": {"Ru": [2.64, 2.64, 2.64, 2.64, 2.64, 2.64, 2.7, 2.7, 2.7, 2.7, 2.7, 2.7]}, "next_atom_beyond_those_A": 3.78, "Voronoi_volume_A3": 13.5}, "nearest_atom_to_that_site_now_A": 2.61, "Cu_to_that_A": 2.69, "over_the_lowest_form_eV": {"r²SCAN": 0.03}}], "lowest_form_over_the_lowest_state_of_Cu_here_eV": {"r²SCAN": 2.62, "PBEsol": 2.84, "RPBE": 2.45}, "main_hops": [{"hop": 1, "between_forms": ["A", "A"], "atoms_that_move_A": [["Cu", 2.59]], "Cu_at_the_top": {"neighbours_A": {"Ru": [2.42, 2.42, 2.42, 2.42]}, "next_atom_beyond_those_A": 2.97, "Voronoi_volume_A3": 17.1, "Bader_charge_e": 0.15}, "top_over_its_two_ends_eV": {"r²SCAN": [1.29, 1.29]}, "top_over_the_lowest_form_eV": {"r²SCAN": 1.29}}, {"hop": 2, "between_forms": ["A", "B"], "atoms_that_move_A": [["Ru", 2.6]], "Ru_at_the_top": {"neighbours_A": {"Ru": [2.42, 2.45, 2.46], "Cu": [2.48]}, "next_atom_beyond_those_A": 2.92, "Voronoi_volume_A3": 17.2, "Bader_charge_e": 0.05}, "top_over_its_two_ends_eV": {"r²SCAN": [2.12, 2.09]}, "top_over_the_lowest_form_eV": {"r²SCAN": 2.12}}], "lowest_route_in_any_direction": {"hops_in_a_repeat": 6, "repeat_A": 4.26, "highest_hop": 2, "migration_barrier_eV": {"r²SCAN": 2.12, "PBEsol": 2.18, "RPBE": 1.98}}}, {"defect": "Cu as an interstitial, or on a site beside an interstitial Ru atom", "not_calculated": "The learned potential put this defect's forms, and any routes that it found, over 1 eV above another's."}], "at_the_interface": [{"defect": "Cu on a site", "searched": {"PET-MAD": {"starts": 48, "forms": 32}, "r²SCAN": {"forms": 2}}, "forms": [{"form": "A", "Cu": {"height_A": -1.39, "neighbours_A": {"Ti": [2.48], "Ru": [2.49, 2.53, 2.54, 2.59, 2.63, 2.63, 2.69, 2.7, 2.71]}, "next_atom_beyond_those_A": 3.21, "Voronoi_volume_A3": 13.3, "from_the_nearest_Ru_site_A": 0.05, "Bader_charge_e": -0.18}, "over_the_lowest_form_eV": {"r²SCAN": 0.0}}, {"form": "B", "Cu": {"height_A": -1.38, "neighbours_A": {"Ti": [2.48], "Ru": [2.51, 2.51, 2.53, 2.61, 2.64, 2.65, 2.67, 2.69, 2.7]}, "next_atom_beyond_those_A": 3.19, "Voronoi_volume_A3": 13.3, "from_the_nearest_Ru_site_A": 0.05, "Bader_charge_e": -0.18}, "over_the_lowest_form_eV": {"r²SCAN": 0.04}}], "lowest_form_over_the_lowest_state_of_Cu_here_eV": {"r²SCAN": 0.0, "PBEsol": 0.0, "RPBE": 0.0}}, {"defect": "Cu in place of Ru, with one Ru vacancy", "searched": {"PET-MAD": {"starts": 320, "forms": 293, "paths": 265}, "r²SCAN": {"forms": 23, "paths": 11, "further_tops_looked_at": 4}}, "forms": [{"form": "A", "Cu": {"height_A": -1.38, "neighbours_A": {"Ti": [2.46], "Ru": [2.48, 2.51, 2.52, 2.59, 2.6, 2.62, 2.68, 2.7]}, "next_atom_beyond_those_A": 3.14, "Voronoi_volume_A3": 13.9, "from_the_nearest_Ru_site_A": 0.03, "Bader_charge_e": -0.21}, "emptiest_Ru_site_before_it_was_emptied": {"height_A": -1.39, "neighbours_A": {"Ti": [2.45], "Ru": [2.51, 2.51, 2.52, 2.62, 2.63, 2.64, 2.67, 2.69, 2.71]}, "next_atom_beyond_those_A": 3.15, "Voronoi_volume_A3": 13.2}, "nearest_atom_to_that_site_now_A": 2.36, "Cu_to_that_A": 2.7, "over_the_lowest_form_eV": {"r²SCAN": 0.0}}, {"form": "B", "Cu": {"height_A": -1.38, "neighbours_A": {"Ti": [2.46], "Ru": [2.5, 2.5, 2.5, 2.59, 2.61, 2.66, 2.66, 2.67]}, "next_atom_beyond_those_A": 3.15, "Voronoi_volume_A3": 13.9, "from_the_nearest_Ru_site_A": 0.06, "Bader_charge_e": -0.21}, "emptiest_Ru_site_before_it_was_emptied": {"height_A": -1.39, "neighbours_A": {"Ti": [2.44], "Ru": [2.49, 2.53, 2.53, 2.59, 2.63, 2.64, 2.67, 2.72, 2.72]}, "next_atom_beyond_those_A": 3.18, "Voronoi_volume_A3": 13.2}, "nearest_atom_to_that_site_now_A": 2.37, "Cu_to_that_A": 2.71, "over_the_lowest_form_eV": {"r²SCAN": 0.02}}, {"form": "C", "Cu": {"height_A": -1.24, "neighbours_A": {"Ru": [2.55, 2.6, 2.6, 2.6, 2.63, 2.67, 2.72, 2.75], "N": [2.61, 3.11], "Ti": [2.69, 2.97]}, "next_atom_beyond_those_A": 3.58, "Voronoi_volume_A3": 14.2, "from_the_nearest_Ru_site_A": 0.36, "Bader_charge_e": -0.05}, "emptiest_Ru_site_before_it_was_emptied": {"height_A": -1.11, "neighbours_A": {"N": [2.37], "Ru": [2.54, 2.63, 2.65, 2.68, 2.68, 2.68, 2.68, 2.75, 2.89], "Ti": [2.57, 3.01]}, "next_atom_beyond_those_A": 3.19, "Voronoi_volume_A3": 13.4}, "nearest_atom_to_that_site_now_A": 1.83, "Cu_to_that_A": 2.89, "over_the_lowest_form_eV": {"r²SCAN": 1.5}}, {"form": "D", "Cu": {"height_A": -1.32, "neighbours_A": {"Ru": [2.51, 2.56, 2.56, 2.58, 2.59, 2.63, 2.7, 2.76], "Ti": [2.58], "N": [2.84]}, "next_atom_beyond_those_A": 3.14, "Voronoi_volume_A3": 14.2, "from_the_nearest_Ru_site_A": 0.41, "Bader_charge_e": -0.12}, "emptiest_Ru_site_before_it_was_emptied": {"height_A": -1.02, "neighbours_A": {"N": [2.21], "Ru": [2.59, 2.62, 2.71, 2.71, 2.74, 2.74, 2.75, 2.77, 2.9], "Ti": [2.69, 2.83]}, "next_atom_beyond_those_A": 3.18, "Voronoi_volume_A3": 13.5}, "nearest_atom_to_that_site_now_A": 2.25, "Cu_to_that_A": 2.6, "over_the_lowest_form_eV": {"r²SCAN": 1.73}}], "lowest_form_over_the_lowest_state_of_Cu_here_eV": {"r²SCAN": 0.46, "PBEsol": 0.49, "RPBE": 0.4}, "main_hops": [{"hop": 1, "between_forms": ["C", "D"], "atoms_that_move_A": [["Cu", 2.69]], "Cu_at_the_top": {"height_A": -1.22, "neighbours_A": {"Ru": [2.35, 2.38, 2.48, 2.86, 2.87, 2.9], "Ti": [2.5], "N": [2.74]}, "next_atom_beyond_those_A": 3.24, "Voronoi_volume_A3": 16.2, "Bader_charge_e": -0.04}, "top_over_its_two_ends_eV": {"r²SCAN": [1.34, 1.11]}, "top_over_the_lowest_form_eV": {"r²SCAN": 2.84}}], "lowest_route_along_[2-1-10]": {"hops_in_a_repeat": 20, "repeat_A": {"[2-1-10]": 2.7, "[01-10]": 9.37}, "highest_hop": 1, "migration_barrier_eV": {"r²SCAN": 2.84, "PBEsol": 3.1, "RPBE": 2.62}}, "lowest_route_along_[01-10]": {"hops_in_a_repeat": 20, "repeat_A": {"[2-1-10]": 2.7, "[01-10]": 9.37}, "highest_hop": 1, "migration_barrier_eV": {"r²SCAN": 2.84, "PBEsol": 3.1, "RPBE": 2.62}}}, {"defect": "Cu as an interstitial, or on a site beside an interstitial Ru atom", "not_calculated": "The learned potential put this defect's forms, and any routes that it found, over 1 eV above another's."}], "result": {"in the perfect crystal": {"carried_in_r²SCAN_by": "Cu in place of Ru, with one Ru vacancy", "activation_energy_eV": {"r²SCAN": 4.74, "PBEsol": 5.02, "RPBE": 4.43}}, "along [2-1-10]": {"carried_in_r²SCAN_by": "Cu in place of Ru, with one Ru vacancy", "activation_energy_eV": {"r²SCAN": 3.31, "PBEsol": 3.59, "RPBE": 3.02}}, "along [01-10]": {"carried_in_r²SCAN_by": "Cu in place of Ru, with one Ru vacancy", "activation_energy_eV": {"r²SCAN": 3.31, "PBEsol": 3.59, "RPBE": 3.02}}, "segregation_energy_eV_negative_if_bound": {"r²SCAN": -1.31, "PBEsol": -1.39, "RPBE": -1.22}, "easiest_top_over_the_lowest_state_in_the_perfect_crystal_eV": {"r²SCAN": 2.0, "PBEsol": 2.2, "RPBE": 1.81}, "easiest_direction_less_the_perfect_crystal_eV": {"r²SCAN": -1.44, "PBEsol": -1.43, "RPBE": -1.41}, "agreement": "The methods agree on the sign. In r²SCAN, PBEsol and RPBE the activation energy is lower along the interface. They span 0.03 eV, or 2% of the largest.", "with_the_segregation_energy_counted": {"about": "That difference plus the segregation energy is the change in the activation energy of the flux of Cu, while it's dilute and in equilibrium with the perfect crystal. A strongly bound one soon fills its sites, and then gains less.", "easiest_direction_less_the_perfect_crystal_eV": {"r²SCAN": -2.75, "PBEsol": -2.82, "RPBE": -2.63}, "agreement": "The methods agree on the sign. In r²SCAN, PBEsol and RPBE that flux has a lower activation energy along the interface. They span 0.19 eV, or 7% of the largest."}, "log10_rates": {"about": "The common logarithm of (kT/h) exp(−E/kT), per second, with that activation energy as E. The prefactor is assumed, and entropies and correlation are left out, so it may be off by a few powers of ten.", "at_100_C": {"easiest direction": {"r²SCAN": -31.8, "PBEsol": -35.6, "RPBE": -27.9, "spread": 7.7}, "perfect crystal": {"r²SCAN": -51.1, "PBEsol": -54.9, "RPBE": -46.9, "spread": 8.0}}, "at_400_C": {"easiest direction": {"r²SCAN": -11.6, "PBEsol": -13.7, "RPBE": -9.5, "spread": 4.2}, "perfect crystal": {"r²SCAN": -22.3, "PBEsol": -24.4, "RPBE": -20.0, "spread": 4.4}}}}, "structures": {"of": "Cu in place of Ru, with one Ru vacancy, at the interface, relaxed in r²SCAN", "cell_A": [[-2.7043, 9.368, 0.0], [-10.8172, 0.0, 0.0], [-0.429, -0.5017, 21.4518]], "interface_at_z_A": 10.73, "symbols": "Ti N Ti N Ti N Ti N Ti N Ti N Ti N Ti N Ti N Ti N Ti N Ru Ru Ru Ru Ru Ru Ru Ru Ru Ru Ru Ru Ru Ru Ru Ru Ti N Ti N Ti N Ti N Ti N Ti N Ti N Ti N Ti N Ti N Ti N Ti N Ti N Ti N Ti N Ti N Ti N Ti N Ti N Ti N Ti N Ti N Ti N Ti N Ti N Ti N Ti N Ti N Ti N Ti N Ti N Ti N Ti N Ru Ru Ru Ru Ru Ru Ru Ru Ru Ru Ru Ru Ru Ru Ru Ru Ru Ru Ru Ru Ru Ru Ru Ru Ru Ru Ru Ru Ru Ru Ru Ru Ru Ru Ru Ru Ru Ru Ru Ru Ru Ru Ru Ru Ru Ru Ru Ru Ru Ru Ru Ru Ru Ru Ru Ru Ru Ru Ru Ru Ru Ru Ru Ru Ru Ru Ru Ru Ru Ru Ru Ru Ru Ru Ru Ru Ru Ru Cu", "lowest_form_A": [[7.96, -3.87, 18.14], [10.02, -4.31, 18.15], [10.36, -2.06, 18.19], [1.72, -2.54, 18.2], [9.64, -6.42, 18.14], [11.72, -6.84, 18.18], [1.25, -4.62, 18.24], [3.47, -5.07, 18.18], [3.83, -2.99, 18.15], [5.86, -3.33, 18.13], [11.35, -8.9, 18.15], [2.63, -9.38, 18.21], [3.11, -7.28, 18.24], [5.17, -7.6, 18.15], [5.55, -5.48, 18.12], [7.59, -5.95, 18.1], [2.13, -0.48, 18.2], [4.16, -0.77, 18.13], [7.23, -8.03, 18.11], [9.32, -8.57, 18.14], [6.25, -1.27, 18.12], [8.32, -1.77, 18.13], [4.21, -9.48, 20.6], [2.86, -7.13, 20.67], [1.54, -4.8, 20.66], [0.24, -2.45, 20.57], [6.92, -9.58, 20.25], [5.55, -7.2, 20.24], [4.14, -4.85, 20.28], [2.8, -2.48, 20.44], [9.62, -9.33, 20.28], [8.22, -7.12, 20.42], [6.9, -4.86, 20.42], [5.57, -2.59, 20.28], [12.5, -9.46, 20.39], [11.12, -7.08, 20.3], [9.69, -4.71, 20.25], [8.29, -2.31, 20.24], [1.69, -2.59, 11.89], [3.75, -3.02, 11.84], [4.08, -0.78, 11.8], [6.28, -1.25, 11.76], [3.38, -5.12, 11.88], [5.48, -5.53, 11.77], [5.84, -3.37, 11.79], [7.99, -3.82, 11.77], [8.37, -1.74, 11.84], [10.41, -2.06, 11.86], [5.08, -7.62, 11.84], [7.19, -8.06, 11.72], [7.59, -5.98, 11.68], [9.7, -6.32, 11.81], [10.08, -4.23, 11.85], [1.32, -4.67, 11.87], [9.38, -8.57, 11.81], [11.42, -8.86, 11.87], [11.78, -6.75, 11.85], [3.05, -7.29, 11.86], [2.66, -9.36, 11.87], [2.04, -0.49, 11.86], [3.78, -2.98, 13.93], [5.87, -3.4, 13.87], [6.23, -1.28, 13.9], [8.33, -1.7, 13.93], [5.5, -5.51, 13.89], [7.59, -5.95, 13.82], [7.96, -3.86, 13.88], [10.05, -4.24, 13.94], [10.42, -2.09, 13.97], [1.69, -2.55, 13.96], [7.22, -8.06, 13.88], [9.3, -8.5, 13.9], [9.67, -6.37, 13.9], [11.77, -6.8, 13.96], [1.32, -4.67, 13.98], [3.41, -5.11, 13.96], [11.4, -8.9, 13.95], [2.67, -9.36, 13.96], [3.04, -7.26, 13.97], [5.13, -7.65, 13.93], [2.06, -0.45, 13.96], [4.15, -0.84, 13.9], [5.87, -3.36, 15.99], [7.96, -3.83, 16.02], [8.33, -1.73, 16.03], [10.42, -2.12, 16.08], [7.59, -5.96, 15.99], [9.68, -6.39, 16.03], [10.04, -4.26, 16.05], [1.33, -4.68, 16.1], [1.69, -2.56, 16.07], [3.78, -2.96, 16.05], [9.31, -8.54, 16.01], [11.4, -8.94, 16.06], [11.77, -6.78, 16.08], [3.04, -7.23, 16.1], [3.41, -5.12, 16.08], [5.5, -5.52, 16.02], [2.68, -9.34, 16.07], [2.06, -0.41, 16.08], [5.13, -7.64, 16.04], [7.22, -8.07, 16.01], [4.15, -0.8, 16.02], [6.24, -1.27, 16.02], [3.31, -8.18, 1.21], [1.94, -5.85, 1.21], [11.4, -3.51, 1.16], [10.06, -1.17, 1.07], [6.06, -8.2, 1.08], [4.7, -5.84, 1.13], [3.35, -3.49, 1.16], [1.97, -1.15, 1.2], [8.73, -8.19, 0.99], [7.37, -5.87, 1.06], [6.03, -3.54, 1.03], [4.69, -1.19, 1.0], [11.44, -8.19, 1.04], [10.08, -5.84, 1.05], [8.73, -3.48, 1.01], [7.37, -1.14, 0.96], [4.68, -8.96, 3.27], [3.32, -6.62, 3.28], [1.96, -4.28, 3.27], [0.6, -1.95, 3.27], [7.39, -8.98, 3.2], [6.03, -6.64, 3.21], [4.68, -4.29, 3.23], [3.33, -1.94, 3.24], [10.08, -8.98, 3.18], [8.74, -6.64, 3.2], [7.39, -4.29, 3.2], [6.04, -1.94, 3.17], [12.76, -8.99, 3.24], [11.41, -6.65, 3.23], [10.06, -4.3, 3.23], [8.72, -1.95, 3.2], [3.31, -8.19, 5.41], [1.96, -5.85, 5.39], [11.42, -3.5, 5.4], [10.08, -1.17, 5.4], [6.02, -8.18, 5.37], [4.68, -5.86, 5.39], [3.32, -3.5, 5.38], [1.96, -1.15, 5.4], [8.75, -8.18, 5.33], [7.39, -5.86, 5.33], [6.04, -3.52, 5.32], [4.68, -1.17, 5.31], [11.45, -8.19, 5.41], [10.1, -5.85, 5.4], [8.74, -3.5, 5.37], [7.4, -1.15, 5.33], [4.67, -8.93, 7.56], [3.33, -6.6, 7.55], [1.99, -4.26, 7.53], [0.62, -1.94, 7.58], [7.39, -8.97, 7.39], [6.07, -6.6, 7.47], [4.68, -4.3, 7.43], [3.31, -1.93, 7.5], [10.12, -8.97, 7.51], [8.71, -6.58, 7.47], [7.4, -4.33, 7.42], [6.04, -1.95, 7.34], [12.8, -9.01, 7.6], [11.45, -6.65, 7.57], [10.07, -4.31, 7.56], [8.7, -1.96, 7.57], [3.39, -8.02, 9.73], [2.08, -5.75, 9.61], [11.51, -3.53, 9.61], [10.09, -1.36, 9.74], [6.15, -8.17, 9.58], [4.82, -5.75, 9.7], [3.37, -3.4, 9.75], [2.0, -1.02, 9.76], [8.7, -8.17, 9.44], [4.72, -1.15, 9.41], [11.45, -8.35, 9.76], [10.05, -5.94, 9.73], [8.59, -3.6, 9.71], [7.23, -1.16, 9.62], [6.04, -3.49, 9.34]], "top_of_the_easiest_route_A": [[7.96, -3.87, 18.14], [10.02, -4.31, 18.15], [10.36, -2.06, 18.19], [1.72, -2.54, 18.2], [9.64, -6.42, 18.14], [11.72, -6.84, 18.18], [1.25, -4.62, 18.24], [3.47, -5.07, 18.18], [3.83, -2.99, 18.15], [5.86, -3.33, 18.13], [11.35, -8.9, 18.15], [2.63, -9.38, 18.21], [3.11, -7.28, 18.24], [5.17, -7.6, 18.15], [5.55, -5.48, 18.12], [7.59, -5.95, 18.1], [2.13, -0.48, 18.2], [4.16, -0.77, 18.13], [7.23, -8.03, 18.11], [9.32, -8.57, 18.14], [6.25, -1.27, 18.12], [8.32, -1.77, 18.13], [4.21, -9.48, 20.6], [2.86, -7.13, 20.67], [1.54, -4.8, 20.66], [0.24, -2.45, 20.57], [6.92, -9.58, 20.25], [5.55, -7.2, 20.24], [4.14, -4.85, 20.28], [2.8, -2.48, 20.44], [9.62, -9.33, 20.28], [8.22, -7.12, 20.42], [6.9, -4.86, 20.42], [5.57, -2.59, 20.28], [12.5, -9.46, 20.39], [11.12, -7.08, 20.3], [9.69, -4.71, 20.25], [8.29, -2.31, 20.24], [1.61, -2.56, 11.89], [3.68, -3.02, 11.88], [4.0, -0.84, 11.78], [6.14, -1.23, 11.83], [3.31, -5.14, 11.88], [5.39, -5.54, 11.85], [5.75, -3.31, 11.82], [7.9, -3.75, 11.9], [8.26, -1.64, 11.87], [10.31, -2.03, 11.84], [5.01, -7.68, 11.88], [7.08, -8.09, 11.8], [7.51, -5.84, 11.73], [9.63, -6.28, 11.82], [9.93, -4.14, 11.81], [1.23, -4.6, 11.85], [9.25, -8.55, 11.79], [11.31, -8.86, 11.83], [11.71, -6.73, 11.85], [2.97, -7.26, 11.88], [2.58, -9.31, 11.89], [1.97, -0.47, 11.88], [3.72, -2.98, 13.96], [5.81, -3.38, 13.92], [6.16, -1.25, 13.93], [8.26, -1.66, 13.93], [5.44, -5.52, 13.93], [7.53, -5.93, 13.9], [7.89, -3.8, 13.94], [9.99, -4.21, 13.92], [10.35, -2.08, 13.96], [1.62, -2.54, 13.97], [7.17, -8.05, 13.9], [9.24, -8.47, 13.9], [9.62, -6.34, 13.88], [11.71, -6.77, 13.95], [1.25, -4.65, 13.96], [3.35, -5.1, 13.97], [11.33, -8.88, 13.95], [2.61, -9.34, 13.97], [2.98, -7.23, 13.98], [5.07, -7.65, 13.95], [2.0, -0.44, 13.98], [4.08, -0.83, 13.92], [5.84, -3.36, 16.02], [7.93, -3.82, 16.05], [8.3, -1.71, 16.03], [10.39, -2.12, 16.08], [7.57, -5.94, 16.02], [9.65, -6.38, 16.03], [10.02, -4.25, 16.05], [1.3, -4.67, 16.1], [1.66, -2.55, 16.08], [3.75, -2.96, 16.06], [9.28, -8.51, 16.01], [11.37, -8.92, 16.06], [11.74, -6.78, 16.08], [3.01, -7.22, 16.1], [3.37, -5.12, 16.09], [5.48, -5.51, 16.04], [2.64, -9.33, 16.07], [2.03, -0.41, 16.09], [5.11, -7.64, 16.05], [7.2, -8.07, 16.02], [4.12, -0.8, 16.04], [6.2, -1.25, 16.03], [3.35, -8.19, 1.21], [1.97, -5.86, 1.21], [11.44, -3.52, 1.15], [10.1, -1.17, 1.06], [6.09, -8.22, 1.07], [4.73, -5.85, 1.12], [3.38, -3.51, 1.15], [2.01, -1.16, 1.19], [8.76, -8.2, 0.99], [7.4, -5.88, 1.05], [6.06, -3.54, 1.01], [4.72, -1.2, 1.01], [11.47, -8.2, 1.01], [10.12, -5.85, 1.03], [8.76, -3.49, 1.01], [7.4, -1.15, 0.97], [4.75, -8.99, 3.27], [3.39, -6.64, 3.27], [2.04, -4.3, 3.27], [0.68, -1.97, 3.26], [7.45, -9.0, 3.19], [6.09, -6.66, 3.19], [4.74, -4.31, 3.21], [3.39, -1.96, 3.23], [10.14, -8.99, 3.18], [8.8, -6.65, 3.19], [7.44, -4.31, 3.18], [6.1, -1.96, 3.17], [12.83, -9.0, 3.23], [11.47, -6.67, 3.2], [10.13, -4.32, 3.18], [8.78, -1.96, 3.16], [3.41, -8.23, 5.4], [2.05, -5.88, 5.37], [11.52, -3.54, 5.39], [10.21, -1.17, 5.33], [6.13, -8.24, 5.37], [4.77, -5.88, 5.38], [3.41, -3.52, 5.4], [2.07, -1.2, 5.42], [8.82, -8.24, 5.32], [7.46, -5.88, 5.3], [6.11, -3.54, 5.29], [4.78, -1.21, 5.35], [11.53, -8.21, 5.37], [10.21, -5.85, 5.36], [8.85, -3.53, 5.3], [7.47, -1.2, 5.29], [4.81, -9.0, 7.57], [3.45, -6.66, 7.52], [2.1, -4.33, 7.53], [0.75, -2.01, 7.59], [7.51, -9.07, 7.47], [6.12, -6.7, 7.43], [4.73, -4.35, 7.46], [3.48, -1.95, 7.54], [10.22, -9.06, 7.44], [8.88, -6.63, 7.36], [7.55, -4.29, 7.36], [6.18, -2.0, 7.41], [12.9, -9.04, 7.57], [11.55, -6.68, 7.51], [10.15, -4.3, 7.51], [8.9, -1.95, 7.32], [3.45, -8.18, 9.63], [2.14, -5.88, 9.56], [11.66, -3.62, 9.65], [10.3, -1.3, 9.72], [6.36, -8.23, 9.7], [4.89, -5.92, 9.79], [3.54, -3.42, 9.78], [2.1, -1.09, 9.75], [8.9, -8.13, 9.36], [7.53, -5.86, 9.34], [6.12, -3.71, 9.38], [5.53, -1.18, 9.79], [11.53, -8.36, 9.73], [10.18, -5.95, 9.76], [8.09, -2.42, 9.51]]}, "run_times": ["search for forms and paths on the learned potential PET-MAD, 14 runs (95 to 184 atoms): 2 to 3,589 s each on 8 vCPUs (AMD EPYC, Intel Xeon).", "search for forms and paths on the learned potential PET-MAD, 2 runs (183 to 185 atoms): 5,009 to 10,945 s each on 16 vCPUs (AMD EPYC).", "force constants on the learned potential PET-MAD, from which DFT's optimiser starts, 10 runs (183 to 184 atoms): 57 to 526 s each on 8 vCPUs (AMD EPYC, Intel Xeon).", "r²SCAN relaxations of forms, paths and saddles in the DFT code, 11 runs (183 to 184 atoms): 23 to 203 s each on one H100.", "r²SCAN single point, with a search for lower electronic states, in the DFT code, 7 runs (183 to 184 atoms): 50 to 61 s each on one H100.", "PBEsol stresses of the perfect crystal, for its lattice, in the DFT code (2 atoms): 13 s on 16 vCPUs (AMD EPYC).", "PBEsol single point, with a search for lower electronic states, in the DFT code, 5 runs (183 to 184 atoms): 31 to 53 s each on one H100.", "RPBE stresses of the perfect crystal, for its lattice, in the DFT code (2 atoms): 13 s on 16 vCPUs (AMD EPYC).", "RPBE single point, with a search for lower electronic states, in the DFT code, 5 runs (183 to 184 atoms): 32 to 41 s each on one H100.", "r²SCAN single point, with a search for lower electronic states, in the DFT code (184 atoms): 46 s on one H200.", "PBEsol single point, with a search for lower electronic states, in the DFT code (184 atoms): 31 s on one H200.", "RPBE single point, with a search for lower electronic states, in the DFT code (184 atoms): 31 s on one H200.", "r²SCAN relaxations of forms, paths and saddles in the DFT code, 7 runs (95 to 96 atoms): 172 to 1,282 s each on 8 vCPUs (AMD EPYC, Intel Xeon).", "r²SCAN single point, with a search for lower electronic states, in the DFT code, 6 runs (95 to 96 atoms): 584 to 2,326 s each on 8 vCPUs (AMD EPYC, Intel Xeon).", "PBEsol single point, with a search for lower electronic states, in the DFT code, 5 runs (95 to 96 atoms): 355 to 711 s each on 8 vCPUs (AMD EPYC, Intel Xeon).", "RPBE single point, with a search for lower electronic states, in the DFT code, 5 runs (95 to 96 atoms): 338 to 1,721 s each on 8 vCPUs (AMD EPYC, Intel Xeon)."]}